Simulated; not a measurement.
{"formula": "Ti2CuAs3", "space_group": "P-4m2", "property": "Bader charges", "method": {"name": "r²SCAN, with Bader's analysis of the density", "program": "our DFT code", "known_error": "In our tests on over 100 crystals, our DFT code's and VASP's mean charges of an element differed by 0.01 e in the median, and by about 0.3 e at most, in perchlorates, where our DFT code's match a calculation with all the electrons."}, "notes": ["Sites are numbered by element in the order of the structure's list, and are given only where an element's atoms differ by 0.05 e or more.", "A Bader charge is not an oxidation state: in a salt it's usually smaller, and in an alloy it also counts how the atoms share the space.", "Our own script averages the atoms' charges, and gives any maximum of the density on a bond between two like atoms of a non-metal or metalloid to those atoms.", "Electrons between the atoms, as in an electride, count as an atom's unless the density has a maximum there."], "values": {"mean_charges_e": {"Ti": 1.46, "Cu": -0.07, "As": -0.95}, "charges_of_unlike_sites_e": {"As1": -0.82, "As2": -1.02}, "mean_basin_volumes_Å3": {"Ti": 10.0, "Cu": 13.2, "As": 21.1}}, "structure": {"cell": {"a": 3.534, "c": 7.728}, "sites": [["Ti", "2g", 0, 0.5, 0.2734], ["Cu", "1a", 0, 0, 0], ["As", "1b", 0.5, 0.5, 0], ["As", "2g", 0, 0.5, 0.6288]], "relaxed_in": "r²SCAN", "starting_structure": "a guess, made by putting other elements into a known structure and scaling its cell"}, "ground_state": {"method": "r²SCAN", "program": "our DFT code", "energy_above_hull_meV_per_atom": 100, "magnetic_order": "none"}, "run_times": {"this_property": ["Our DFT code, r²SCAN single point with Bader charges (6 atoms, 968 k-points): 29 s on 4 vCPUs (AMD EPYC)."]}}